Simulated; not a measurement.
{"formula": "La7Mg3Rh2", "space_group": "Cm", "property": "plasma frequency and Fermi velocity", "method": {"name": "r²SCAN", "program": "The DFT code and BoltzTraP2 26.3.1", "known_error": "In our tests on 28 metals, its plasma frequencies missed the measured ones by 13% in the median and were mostly too high, most of all in the magnets Fe and FeSn, at 1.7 and 2.6 times the measured."}, "notes": ["BoltzTraP2 interpolated the bands from 4578 irreducible k-points. The sums over the Fermi surface are at 300 K, without spin–orbit coupling. The plasma frequency is Drude's, unscreened. All electrons are taken to have one mean free path λ, which isn't calculated. Correlations that make electrons heavier are left out."], "structure": {"cell": {"a": 17.402, "b": 10.07, "c": 10.079, "beta": 125.22}, "sites": [["La", "2a", 0, 0, 0], ["La", "2a", 0.0032, 0, 0.384], ["La", "2a", 0.1547, 0, 0.842], ["La", "2a", 0.424, 0, 0.6081], ["La", "2a", 0.5406, 0, 0.2494], ["La", "2a", 0.7697, 0, 0.9422], ["La", "4b", 0.0979, 0.3119, 0.9725], ["La", "4b", 0.1942, 0.1915, 0.3888], ["La", "4b", 0.3437, 0.1924, 0.8488], ["La", "4b", 0.35, 0.188, 0.2337], ["Mg", "2a", 0.767, 0, 0.6145], ["Mg", "2a", 0.7701, 0, 0.3024], ["Mg", "4b", 0.0975, 0.3115, 0.6023], ["Mg", "4b", 0.4263, 0.3438, 0.6144], ["Rh", "2a", 0.211, 0, 0.6165], ["Rh", "2a", 0.2082, 0, 0.1751], ["Rh", "4b", 0.4893, 0.2781, 0.1741]], "relaxed_in": "r²SCAN", "starting_structure": "a guess, made by putting other elements into another crystal's structure, and relaxing or resizing it with learned potentials"}, "values": {"plasma_frequency_eV": 1.09, "rms_fermi_velocity_1e5_m_per_s": 1.26, "resistivity_times_mean_free_path_1e-16_ohm_m2": 57.0, "lowest_plasma_frequency_eV": 1.07, "highest_plasma_frequency_eV": 1.11, "resistivity_times_mean_free_path_along_best_axis_1e-16_ohm_m2": 55.0, "resistivity_times_mean_free_path_along_worst_axis_1e-16_ohm_m2": 59.8}, "ground_state": {"method": "r²SCAN", "program": "dft", "energy_above_hull_meV_per_atom": 8, "magnetic_order": "none"}, "notes_on_the_results": {"notes": ["The plasma frequency is 1.11 eV at 10° from the normal to the ab plane, 1.10 along b and 1.07 at 10° from a, with a root mean square of 1.09. On their own k-mesh, these sums have 0.87 states per eV and atom at the Fermi level.", "The resistivity times λ is 55.0 × 10⁻¹⁶ Ω m² normal to the ab plane, 56.3 along b and 59.8 along a, with a harmonic mean of 57.0."]}, "run_times": {"this_property": ["r²SCAN single point with band energies, 17 runs (24 atoms, 4×4×4 k-mesh): from 51 s (bands at 39 k-points) to 7.2 min (bands at 763 k-points) on 16 vCPUs, summing to 87 min.", "BoltzTraP2, band interpolation and Boltzmann transport, 5 runs (24 atoms): from 3 s (14 bands, 88 irreducible k-points) to 15 s (14 bands, 1,550 irreducible k-points) on 4 vCPUs, summing to 32 s.", "BoltzTraP2, band interpolation and Boltzmann transport (24 atoms, 14 bands, 4,578 irreducible k-points): 57 s on 32 vCPUs (Intel Xeon).", "Together these used 24 vCPU-hours."]}}